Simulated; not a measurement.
{"material": "Fm-3m NdTe(100) on P6₃/mmc MoSe₂(0001)", "family": "metals on semiconductors and insulators", "design": {"substrate": "MoSe2", "film": "NdTe", "fit": 1}, "method": "One abrupt interface between two stoichiometric slabs in vacuum, at 0 K, with the film strained to the substrate. Indices are on the axes of each space group's standard setting. Each crystal was relaxed beforehand in r²SCAN+rVV10 in VASP. The learned potential PET-MAD ranked its faces and endings, and with D3 chose the arrangement, and but for magnetic metals and some other magnets set the film's thinning and inner displacements and each slab's far face, which DFT holds as they are. r²SCAN+rVV10 in our DFT code (PAW, 480 eV, dipole correction) relaxed up to 6 Å on each side of the interface, and the same atoms of each slab alone, for up to three pairs of endings. The values are those of the pair with the highest work of separation less the cost of its two cuts, which is the potential's less what the bare slabs gain in DFT. Band edges are those of the unstrained bulk crystals in HSE06, plus any spin–orbit shift from r²SCAN in VASP, lined up by the atoms' potentials in each slab's middle, and followed to the interface along any field there.", "check_against_measurements": {"summary": "The barriers were compared with published measurements on 249 pairs, whatever face was measured and with a pair's two barriers related by its measured gap, and were 0.45 eV off for electrons and 0.53 for holes (root mean square), with the largest misses on wide gaps. Their differences between two substrates under one metal beat predicting none, though for electrons only narrowly without the gaps of over 5 eV, but those between two metals on one substrate didn't: they were 0.44 eV off against 0.38, though 70% of those measured at 0.2 eV or more had the right sign. The works were compared with those of 62 pairs, mostly from liquid drops on ceramics or glass and then raised by 28% (the median by which the solid metals' calculated surface energies exceed their liquids' measured surface tensions), and were 0.76 J/m² too high on average, most of all on nitrides, SiC and diamond, and their differences were worse than predicting none (1.04 against 0.54 J/m²). The dipole is unchecked. Where two metals' barriers were calculated to differ by 0.65 eV or more, the measured difference was typically a third of that, so a ranking of metals is the calculation's, and may not hold in real contacts. The 25 electron barriers that were calculated at 0.6 eV or less, with 1.5 eV or more for holes, were 0.5 eV too low on average. About a fifth of the library was added after this comparison: most of its magnets, ordered alloys and semimetals, every crystal of over 24 atoms, and those with Pr, Nd or a noble gas. Eleven electron barriers with those metals, seven of them Cr's, were then 0.77 eV off, or 0.43 without Cr on BN, which was 2.2 eV too low. Three more were stopped unfinished.", "properties": {"electron barrier": {"bar": "missed, with an error in a change of substrate of 0.63 eV, against a bar of 0.40 and 1.31 for predicting no change", "least_change_taken_as_resolved": "0.65 eV"}, "hole barrier": {"bar": "missed, with an error in a change of substrate of 0.80 eV, against a bar of 0.40 and 1.71 for predicting no change", "least_change_taken_as_resolved": "0.8 eV"}}, "failed": {"a barrier's change between two metals on one substrate": "an error of 0.44 eV, against a bar of 0.40 and 0.38 for predicting no change", "work of separation": "an error in a change of 1.04 J/m², against a bar of 0.45 and 0.54 for predicting no change"}}, "known_limit": "Against measurements of liquid metals on crystals with a gap, this method's works of separation did worse than predicting no change. They are those of ideal, clean faces, and can be many times the measured ones, above all on diamond, SiC and nitrides.", "warnings": ["The 4f electrons of Nd are held in the core, as for a trivalent atom, by pslibrary's PAW files with an added f projector that was set by agreement with VASP.", "Nothing tests how far the two crystals would react in time, or whether this interface could be grown. Other faces, endings or oxygen contents can give very different values."], "substrate": {"formula": "MoSe2", "space_group": "P6_3/mmc", "lattice_lengths_A": [3.31, 3.31, 13.126], "face": "(0001)", "cells_in_the_ending": 1, "outer_planes_before_relaxing": "Se, Mo at 1.7 Å", "on_the_relaxed_bare_face": "each element's outermost atom lies at a depth of 0.0 Å for Se and 1.7 Å for Mo", "hse06_gap_eV": 1.4, "r2scan_rvv10_gap_without_spin_orbit_coupling_eV": 1.0, "spin_orbit_coupling_included": true, "bare_ionisation_energy_eV": 5.4, "bare_electron_affinity_eV": 4.0}, "film": {"formula": "NdTe", "space_group": "Fm-3m", "lattice_lengths_A": [6.339, 6.339, 6.339], "face": "(100)", "cells_in_the_ending": 1, "outer_planes_before_relaxing": "NdTe, NdTe at 3.2 Å", "on_the_relaxed_bare_face": "each element's outermost atom lies at a depth of 0.0 Å for Te and 0.5 Å for Nd", "note": "The lattice lengths are the unstrained crystal's, and the bare levels the strained film's.", "bare_work_function_eV": 3.05}, "fit": "7 cells of NdTe(100) on 15 of MoSe₂(0001), with [01-3] along [1-210], in 142.3 Å² and 236 atoms; the film is strained by +2.5% and −1.3% in the plane and +0.1% along its normal", "values": {"electron_barrier_eV": 0.43, "hole_barrier_eV": 0.97, "work_of_separation_J_per_m2": 0.49, "shortest_distance_across_A": 2.99, "interface_dipole_eV": -1.38}, "standard_errors": {}, "definitions": {"electron_barrier_eV": "The substrate's conduction edge less the Fermi level.", "hole_barrier_eV": "The Fermi level less the substrate's valence edge.", "work_of_separation_J_per_m2": "The energy to part the interface into two relaxed slabs, with the film still strained.", "shortest_distance_across_A": "The shortest distance between an atom of the substrate and one of the film.", "interface_dipole_eV": "How far joining raises the film's levels against the substrate's, from where a common vacuum level puts them."}, "search": ["the learned potential PET-MAD, with D3's dispersion, relaxed 32 placings, and has a work of separation of 0.80 J/m² for this one", "MoSe₂ ends, before relaxing and in one cell of its face, in Se, Mo at 1.7 Å", "NdTe ends, before relaxing and in one cell of its face, in NdTe, NdTe at 3.2 Å", "the potential has no spin, and was given La in place of Nd"], "other_endings": [], "bonding": "shortest distance across 2.99 Å (Nd–Se, the film's atom first); contacts within 1.17 times their covalent radii and 0.7 Å of both atoms' shortest: Nd–Se 11.9 per nm² at 2.99–3.71 Å", "structure": {"cell_A": [[-4.965, -8.6, 0.0], [11.585, -8.6, 0.0], [0.0, 0.0, 50.4]], "symbols": "Se Mo Se Se Mo Se Se Mo Se Se Mo Se Se Mo Se Se Mo Se Se Mo Se Se Mo Se Se Mo Se Se Mo Se Se Mo Se Se Mo Se Se Mo Se Se Mo Se Se Mo Se Se Mo Se Se Mo Se Se Mo Se Se Mo Se Se Mo Se Se Mo Se Se Mo Se Se Mo Se Se Mo Se Se Mo Se Se Mo Se Se Mo Se Se Mo Se Se Mo Se Se Mo Se Se Mo Se Se Mo Se Se Mo Se Se Mo Se Se Mo Se Se Mo Se Se Mo Se Se Mo Se Se Mo Se Se Mo Se Se Mo Se Se Mo Se Se Mo Se Se Mo Se Se Mo Se Se Mo Se Se Mo Se Se Mo Se Se Mo Se Se Mo Se Se Mo Se Se Mo Se Se Mo Se Se Mo Se Se Mo Se Se Mo Se Se Mo Se Se Mo Se Se Mo Se Se Mo Se Nd Te Nd Te Nd Te Nd Te Nd Te Nd Te Nd Te Nd Te Nd Te Nd Te Nd Te Nd Te Nd Te Nd Te Nd Te Nd Te Nd Te Nd Te Nd Te Nd Te Nd Te Nd Te Nd Te Nd Te Nd Te Nd Te Nd Te Nd Te", "substrate_atoms": 180, "positions_from_the_learned_potential_A": [[1.66, -10.51, 7.12], [0.0, -9.56, 8.77], [1.66, -10.51, 10.42], [-0.0, -9.56, 13.7], [1.66, -10.51, 15.36], [-0.0, -9.56, 17.02], [1.66, -10.51, 20.27], [-0.0, -9.56, 21.93], [1.66, -10.51, 23.59], [-0.01, -9.57, 26.82], [1.68, -10.53, 28.45], [0.01, -9.6, 30.08], [0.0, -7.64, 7.12], [-1.65, -6.69, 8.77], [0.0, -7.65, 10.42], [-1.66, -6.69, 13.7], [-0.0, -7.64, 15.36], [-1.66, -6.69, 17.02], [-0.0, -7.64, 20.27], [-1.66, -6.69, 21.93], [-0.0, -7.64, 23.59], [-1.71, -6.72, 26.84], [-0.03, -7.65, 28.48], [-1.7, -6.73, 30.21], [-1.65, -4.78, 7.12], [8.28, -12.42, 8.77], [-1.65, -4.78, 10.42], [8.27, -12.42, 13.7], [-1.66, -4.78, 15.36], [8.27, -12.42, 17.02], [-1.66, -4.78, 20.27], [8.27, -12.42, 21.93], [-1.66, -4.78, 23.59], [8.28, -12.42, 26.84], [-1.67, -4.82, 28.49], [8.28, -12.43, 30.12], [6.62, -13.38, 7.12], [4.97, -12.42, 8.77], [6.62, -13.38, 10.42], [4.96, -12.42, 13.7], [6.62, -13.38, 15.36], [4.96, -12.42, 17.02], [6.62, -13.38, 20.27], [4.96, -12.42, 21.93], [6.62, -13.38, 23.59], [4.98, -12.42, 26.8], [6.61, -13.37, 28.49], [4.97, -12.36, 30.11], [4.97, -10.51, 7.12], [3.31, -9.56, 8.77], [4.97, -10.51, 10.42], [3.31, -9.56, 13.7], [4.96, -10.51, 15.36], [3.31, -9.56, 17.02], [4.96, -10.51, 20.27], [3.31, -9.56, 21.93], [4.96, -10.51, 23.59], [3.31, -9.57, 26.77], [4.98, -10.49, 28.44], [3.34, -9.53, 30.08], [3.31, -7.64, 7.12], [1.66, -6.69, 8.77], [3.31, -7.65, 10.42], [1.66, -6.69, 13.7], [3.31, -7.64, 15.36], [1.66, -6.69, 17.02], [3.31, -7.64, 20.27], [1.66, -6.69, 21.93], [3.31, -7.64, 23.59], [1.61, -6.72, 26.77], [3.31, -7.65, 28.41], [1.67, -6.71, 30.08], [1.66, -4.78, 7.12], [0.0, -3.82, 8.77], [1.66, -4.78, 10.42], [-0.0, -3.82, 13.7], [1.66, -4.78, 15.36], [-0.0, -3.82, 17.02], [1.66, -4.78, 20.27], [-0.0, -3.82, 21.93], [1.66, -4.78, 23.59], [-0.03, -3.81, 26.83], [1.66, -4.81, 28.42], [0.02, -3.89, 30.07], [0.0, -1.91, 7.12], [9.93, -9.56, 8.77], [0.0, -1.91, 10.42], [9.93, -9.56, 13.7], [-0.0, -1.91, 15.36], [9.93, -9.56, 17.02], [-0.0, -1.91, 20.27], [9.93, -9.56, 21.93], [-0.0, -1.91, 23.59], [9.95, -9.54, 26.87], [0.02, -1.9, 28.53], [9.95, -9.57, 30.24], [8.28, -10.51, 7.12], [6.62, -9.56, 8.77], [8.28, -10.51, 10.42], [6.62, -9.56, 13.7], [8.27, -10.51, 15.36], [6.62, -9.56, 17.02], [8.27, -10.51, 20.27], [6.62, -9.56, 21.93], [8.27, -10.51, 23.59], [6.66, -9.55, 26.8], [8.3, -10.51, 28.51], [6.64, -9.51, 30.09], [6.62, -7.64, 7.12], [4.97, -6.69, 8.77], [6.62, -7.65, 10.42], [4.96, -6.69, 13.7], [6.62, -7.64, 15.36], [4.96, -6.69, 17.02], [6.62, -7.64, 20.27], [4.96, -6.69, 21.93], [6.62, -7.64, 23.59], [4.97, -6.69, 26.75], [6.58, -7.62, 28.45], [4.9, -6.67, 30.08], [4.97, -4.78, 7.12], [3.31, -3.82, 8.77], [4.97, -4.78, 10.42], [3.31, -3.82, 13.7], [4.96, -4.78, 15.36], [3.31, -3.82, 17.02], [4.96, -4.78, 20.27], [3.31, -3.82, 21.93], [4.96, -4.78, 23.59], [3.3, -3.83, 26.76], [4.96, -4.79, 28.42], [3.3, -3.9, 30.07], [-1.65, -10.51, 7.12], [-3.31, -9.56, 8.77], [-1.65, -10.51, 10.42], [-3.31, -9.56, 13.7], [-1.66, -10.51, 15.36], [-3.31, -9.56, 17.02], [-1.66, -10.51, 20.27], [-3.31, -9.56, 21.93], [-1.66, -10.51, 23.59], [-3.33, -9.55, 26.84], [-1.68, -10.55, 28.47], [-3.25, -9.6, 30.22], [-3.31, -7.64, 7.12], [6.62, -15.29, 8.77], [-3.31, -7.65, 10.42], [6.62, -15.29, 13.7], [-3.31, -7.64, 15.36], [6.62, -15.29, 17.02], [-3.31, -7.64, 20.27], [6.62, -15.29, 21.93], [-3.31, -7.64, 23.59], [6.61, -15.3, 26.86], [-3.34, -7.67, 28.55], [6.61, -15.24, 30.24], [9.93, -7.64, 7.12], [8.28, -6.69, 8.77], [9.93, -7.65, 10.42], [8.27, -6.69, 13.7], [9.93, -7.64, 15.36], [8.27, -6.69, 17.02], [9.93, -7.64, 20.27], [8.27, -6.69, 21.93], [9.93, -7.64, 23.59], [8.31, -6.68, 26.85], [9.95, -7.64, 28.55], [8.22, -6.63, 30.09], [3.31, -13.38, 7.12], [1.66, -12.42, 8.77], [3.31, -13.38, 10.42], [1.66, -12.42, 13.7], [3.31, -13.38, 15.36], [1.66, -12.42, 17.02], [3.31, -13.38, 20.27], [1.66, -12.42, 21.93], [3.31, -13.38, 23.59], [1.67, -12.42, 26.78], [3.32, -13.32, 28.46], [1.64, -12.42, 30.13], [3.41, -3.21, 42.84], [-0.96, -8.74, 43.28], [-0.96, -8.75, 39.93], [3.41, -3.22, 39.75], [3.43, -3.21, 36.65], [-0.95, -8.74, 36.47], [-0.98, -8.61, 32.77], [3.41, -3.1, 33.47], [6.01, -6.9, 42.84], [1.64, -12.43, 43.28], [1.64, -12.44, 39.93], [6.01, -6.91, 39.75], [6.04, -6.93, 36.63], [1.65, -12.45, 36.59], [1.63, -12.46, 33.37], [6.12, -7.03, 33.42], [2.23, -9.36, 42.84], [2.82, -6.29, 43.28], [2.82, -6.29, 39.93], [2.23, -9.36, 39.75], [2.23, -9.37, 36.64], [2.86, -6.29, 36.43], [3.0, -6.22, 32.82], [2.17, -9.3, 33.44], [8.61, -10.59, 42.84], [9.21, -7.52, 43.28], [9.2, -7.52, 39.93], [8.61, -10.59, 39.75], [8.61, -10.6, 36.64], [9.23, -7.54, 36.5], [9.35, -7.62, 32.62], [8.52, -10.61, 33.45], [4.83, -13.04, 42.84], [5.42, -9.97, 43.28], [5.42, -9.98, 39.93], [4.83, -13.05, 39.75], [4.85, -13.07, 36.66], [5.42, -10.0, 36.47], [5.24, -10.12, 32.63], [4.84, -13.16, 33.5], [-0.37, -5.67, 42.84], [0.22, -2.6, 43.28], [0.22, -2.61, 39.93], [-0.37, -5.68, 39.75], [-0.33, -5.68, 36.64], [0.22, -2.6, 36.48], [0.15, -2.45, 32.63], [-0.25, -5.56, 33.45], [-4.15, -8.13, 42.84], [8.02, -13.66, 43.28], [8.02, -13.66, 39.93], [-4.16, -8.14, 39.75], [-4.14, -8.14, 36.68], [8.05, -13.67, 36.46], [8.07, -13.71, 32.85], [-4.1, -8.12, 33.52]], "relaxed_positions_A": [[1.66, -10.51, 7.12], [0.0, -9.56, 8.77], [1.66, -10.51, 10.42], [0.0, -9.56, 13.7], [1.66, -10.51, 15.36], [0.0, -9.56, 17.02], [1.66, -10.51, 20.27], [0.0, -9.56, 21.93], [1.66, -10.51, 23.59], [0.01, -9.55, 26.87], [1.68, -10.56, 28.5], [-0.02, -9.55, 30.13], [0.0, -7.64, 7.12], [-1.65, -6.69, 8.77], [0.0, -7.65, 10.42], [-1.66, -6.69, 13.7], [0.0, -7.64, 15.36], [-1.66, -6.69, 17.02], [0.0, -7.64, 20.27], [-1.66, -6.69, 21.93], [0.0, -7.64, 23.59], [-1.7, -6.75, 26.84], [0.01, -7.6, 28.49], [-1.7, -6.77, 30.24], [-1.65, -4.78, 7.12], [8.28, -12.42, 8.77], [-1.65, -4.78, 10.42], [8.27, -12.42, 13.7], [-1.66, -4.78, 15.36], [8.27, -12.42, 17.02], [-1.66, -4.78, 20.27], [8.27, -12.42, 21.93], [-1.66, -4.78, 23.59], [8.3, -12.43, 26.88], [-1.65, -4.87, 28.51], [8.29, -12.47, 30.16], [6.62, -13.38, 7.12], [4.97, -12.42, 8.77], [6.62, -13.38, 10.42], [4.96, -12.42, 13.7], [6.62, -13.38, 15.36], [4.96, -12.42, 17.02], [6.62, -13.38, 20.27], [4.96, -12.42, 21.93], [6.62, -13.38, 23.59], [4.98, -12.43, 26.81], [6.61, -13.38, 28.5], [4.98, -12.35, 30.12], [4.97, -10.51, 7.12], [3.31, -9.56, 8.77], [4.97, -10.51, 10.42], [3.31, -9.56, 13.7], [4.96, -10.51, 15.36], [3.31, -9.56, 17.02], [4.96, -10.51, 20.27], [3.31, -9.56, 21.93], [4.96, -10.51, 23.59], [3.31, -9.57, 26.81], [5.01, -10.5, 28.43], [3.38, -9.54, 30.11], [3.31, -7.64, 7.12], [1.66, -6.69, 8.77], [3.31, -7.65, 10.42], [1.66, -6.69, 13.7], [3.31, -7.64, 15.36], [1.66, -6.69, 17.02], [3.31, -7.64, 20.27], [1.66, -6.69, 21.93], [3.31, -7.64, 23.59], [1.63, -6.72, 26.77], [3.3, -7.63, 28.44], [1.7, -6.69, 30.17], [1.66, -4.78, 7.12], [0.0, -3.82, 8.77], [1.66, -4.78, 10.42], [0.0, -3.82, 13.7], [1.66, -4.78, 15.36], [0.0, -3.82, 17.02], [1.66, -4.78, 20.27], [0.0, -3.82, 21.93], [1.66, -4.78, 23.59], [-0.03, -3.81, 26.85], [1.66, -4.84, 28.44], [0.02, -3.82, 30.11], [0.0, -1.91, 7.12], [9.93, -9.56, 8.77], [0.0, -1.91, 10.42], [9.93, -9.56, 13.7], [0.0, -1.91, 15.36], [9.93, -9.56, 17.02], [0.0, -1.91, 20.27], [9.93, -9.56, 21.93], [0.0, -1.91, 23.59], [9.93, -9.56, 26.83], [-0.01, -1.85, 28.5], [9.95, -9.56, 30.27], [8.28, -10.51, 7.12], [6.62, -9.56, 8.77], [8.28, -10.51, 10.42], [6.62, -9.56, 13.7], [8.27, -10.51, 15.36], [6.62, -9.56, 17.02], [8.27, -10.51, 20.27], [6.62, -9.56, 21.93], [8.27, -10.51, 23.59], [6.68, -9.54, 26.81], [8.29, -10.49, 28.52], [6.62, -9.52, 30.15], [6.62, -7.64, 7.12], [4.97, -6.69, 8.77], [6.62, -7.65, 10.42], [4.96, -6.69, 13.7], [6.62, -7.64, 15.36], [4.96, -6.69, 17.02], [6.62, -7.64, 20.27], [4.96, -6.69, 21.93], [6.62, -7.64, 23.59], [4.97, -6.68, 26.78], [6.58, -7.64, 28.47], [4.9, -6.67, 30.12], [4.97, -4.78, 7.12], [3.31, -3.82, 8.77], [4.97, -4.78, 10.42], [3.31, -3.82, 13.7], [4.96, -4.78, 15.36], [3.31, -3.82, 17.02], [4.96, -4.78, 20.27], [3.31, -3.82, 21.93], [4.96, -4.78, 23.59], [3.31, -3.84, 26.79], [5.0, -4.77, 28.44], [3.31, -3.9, 30.07], [-1.65, -10.51, 7.12], [-3.31, -9.56, 8.77], [-1.65, -10.51, 10.42], [-3.31, -9.56, 13.7], [-1.66, -10.51, 15.36], [-3.31, -9.56, 17.02], [-1.66, -10.51, 20.27], [-3.31, -9.56, 21.93], [-1.66, -10.51, 23.59], [-3.31, -9.56, 26.83], [-1.68, -10.54, 28.48], [-3.27, -9.62, 30.23], [-3.31, -7.64, 7.12], [6.62, -15.29, 8.77], [-3.31, -7.65, 10.42], [6.62, -15.29, 13.7], [-3.31, -7.64, 15.36], [6.62, -15.29, 17.02], [-3.31, -7.64, 20.27], [6.62, -15.29, 21.93], [-3.31, -7.64, 23.59], [6.63, -15.3, 26.85], [-3.35, -7.69, 28.54], [6.63, -15.24, 30.25], [9.93, -7.64, 7.12], [8.28, -6.69, 8.77], [9.93, -7.65, 10.42], [8.27, -6.69, 13.7], [9.93, -7.64, 15.36], [8.27, -6.69, 17.02], [9.93, -7.64, 20.27], [8.27, -6.69, 21.93], [9.93, -7.64, 23.59], [8.32, -6.69, 26.88], [10.01, -7.7, 28.51], [8.28, -6.69, 30.1], [3.31, -13.38, 7.12], [1.66, -12.42, 8.77], [3.31, -13.38, 10.42], [1.66, -12.42, 13.7], [3.31, -13.38, 15.36], [1.66, -12.42, 17.02], [3.31, -13.38, 20.27], [1.66, -12.42, 21.93], [3.31, -13.38, 23.59], [1.68, -12.4, 26.79], [3.29, -13.31, 28.5], [1.64, -12.42, 30.23], [3.42, -3.2, 42.67], [-0.95, -8.73, 43.12], [-0.95, -8.74, 39.76], [3.42, -3.21, 39.59], [3.44, -3.21, 36.5], [-0.94, -8.72, 36.38], [-0.96, -8.64, 32.95], [3.4, -3.13, 33.38], [6.02, -6.89, 42.67], [1.65, -12.41, 43.12], [1.65, -12.42, 39.76], [6.02, -6.89, 39.59], [6.02, -6.9, 36.5], [1.63, -12.43, 36.54], [1.63, -12.46, 33.38], [6.15, -7.03, 33.37], [2.24, -9.34, 42.67], [2.83, -6.27, 43.12], [2.83, -6.28, 39.76], [2.24, -9.35, 39.59], [2.24, -9.36, 36.49], [2.84, -6.28, 36.38], [2.99, -6.3, 33.06], [2.15, -9.34, 33.36], [8.62, -10.57, 42.67], [9.21, -7.5, 43.12], [9.21, -7.51, 39.76], [8.62, -10.58, 39.59], [8.62, -10.58, 36.53], [9.23, -7.52, 36.38], [9.4, -7.6, 32.72], [8.5, -10.56, 33.4], [4.84, -13.03, 42.67], [5.43, -9.96, 43.12], [5.43, -9.96, 39.76], [4.84, -13.04, 39.59], [4.81, -13.05, 36.54], [5.42, -9.98, 36.35], [5.19, -10.08, 32.72], [4.82, -13.15, 33.44], [-0.36, -5.66, 42.67], [0.23, -2.59, 43.12], [0.23, -2.59, 39.76], [-0.37, -5.66, 39.59], [-0.35, -5.66, 36.52], [0.23, -2.58, 36.36], [0.15, -2.47, 32.77], [-0.28, -5.56, 33.39], [-4.15, -8.11, 42.67], [8.03, -13.64, 43.12], [8.03, -13.65, 39.76], [-4.15, -8.12, 39.59], [-4.13, -8.12, 36.57], [8.03, -13.65, 36.4], [8.04, -13.63, 33.04], [-4.08, -8.1, 33.46]], "largest_force_eV_per_A": 0.07}, "run_times": ["structure search with the learned potential PET-MAD and D3 (236 atoms): 315 s on 16 vCPUs (AMD EPYC).", "r²SCAN+rVV10 potentials and edges of a bulk crystal in our DFT code (6 atoms): 5 s on 16 vCPUs (AMD EPYC).", "HSE06 band edges of a bulk crystal in our DFT code (6 atoms): 9 s on 16 vCPUs (AMD EPYC).", "r²SCAN+rVV10 relaxation of a slab in our DFT code, 3 runs (56 to 236 atoms): 43 to 1,514 s each on 16 vCPUs (AMD EPYC, Intel Xeon).", "r²SCAN+rVV10 single point of a slab in our DFT code (236 atoms): 449 s on 60 vCPUs (AMD EPYC).", "r²SCAN+rVV10 single point of a slab in our DFT code, 2 runs (56 to 180 atoms): 20 to 592 s each on 16 vCPUs (AMD EPYC, Intel Xeon)."]}